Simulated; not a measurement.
{"series": "Adsorption of the radicals CH3, NH2, OH and F on Mo(110), with half a layer of O in threefold hollows (2×1), beyond DFT", "what_changes": "the element", "about": "These values are gathered from the members' own records, and the series may have further members that aren't given here. A pair of members is compared in the methods that have both. The methods disagree on it if two put it in opposite orders, each by more than any stated margin, and it's otherwise too close to tell if one is within that margin. Signs are counted likewise. A percentage is null where the mean size is within the margin. Agreement between methods doesn't show that they're right.", "quantities": [{"quantity": "adsorption energy, in eV", "methods_and_checks": ["Plane-wave PAW DFT, with one adsorbate in a periodic slab's cell. A learned potential proposed the poses, r²SCAN+rVV10 relaxed the best, and the other functionals took its lowest structure, which they relaxed again on metals and left as it was elsewhere, so another form may be lower in them. Each value is for the lowest structure found in which the adsorbate stays whole, counted from the clean slab and the free adsorbate, and is negative for binding. A member that reacted in every start, or in effect in its lowest structure, is missing. Reactions weren't searched for and no barrier was calculated, so a member with no remark on a lower product may be only metastable too. Members can also differ in their cell, as each one's coverage shows, and unlike surfaces in their slab's thickness and in how fully they're ended. The methods beyond DFT are single points on r²SCAN+rVV10's structures. The RPA takes the whole slab and PBEsol's orbitals, and rSE adds renormalised single excitations. A CCSD(T)-corrected value is RPA+rSE's on the slab, or failing that r²SCAN+rVV10's, plus CCSD(T)'s difference from it on a capped cluster."], "members": [{"member": "NH2", "note": "0.9 per nm²; N bonded to the surface's Mo at 2.17 Å; in r²SCAN+rVV10 its class is unchecked against measurements; in RPA its class is unchecked against measurements", "RPA": -3.32, "r²SCAN+rVV10": -3.53, "rev-vdW-DF2": -3.56, "vdW-DF2": -3.0, "RPBE": -2.85}, {"member": "OH", "note": "0.9 per nm²; O bonded to the surface's Mo at 2.10 Å; in r²SCAN+rVV10 its class is unchecked against measurements; in RPA its class is unchecked against measurements", "RPA": -3.85, "r²SCAN+rVV10": -4.28, "rev-vdW-DF2": -4.28, "vdW-DF2": -3.79, "RPBE": -3.58}, {"member": "F", "note": "0.9 per nm²; F bonded to the surface's Mo at 2.10 Å; in r²SCAN+rVV10 its class is unchecked against measurements; in RPA its class is unchecked against measurements", "RPA": -4.13, "r²SCAN+rVV10": -4.9, "rev-vdW-DF2": -4.92, "vdW-DF2": -4.62, "RPBE": -4.37}], "agreement": {"margin": 0.05, "all methods": {"on_each_member's_sign": {"agree": 3, "disagree": 0}, "on_each_pair's_order": {"agree": 3, "disagree": 0}}, "r²SCAN+rVV10 against RPA": {"on_each_member's_sign": {"agree": 3, "disagree": 0}, "on_each_pair's_order": {"agree": 3, "disagree": 0}, "mean_difference": -0.47, "mean_absolute_difference_as_percent_of_the_mean_size": 12.5, "mean_absolute_difference_in_changes_between_members_as_percent_of_their_mean_size": 69.1}, "rev-vdW-DF2 against RPA": {"on_each_member's_sign": {"agree": 3, "disagree": 0}, "on_each_pair's_order": {"agree": 3, "disagree": 0}, "mean_difference": -0.487, "mean_absolute_difference_as_percent_of_the_mean_size": 12.9, "mean_absolute_difference_in_changes_between_members_as_percent_of_their_mean_size": 67.9}, "vdW-DF2 against RPA": {"on_each_member's_sign": {"agree": 3, "disagree": 0}, "on_each_pair's_order": {"agree": 3, "disagree": 0}, "mean_difference": -0.0367, "mean_absolute_difference_as_percent_of_the_mean_size": 7.7, "mean_absolute_difference_in_changes_between_members_as_percent_of_their_mean_size": 100.0}, "RPBE against RPA": {"on_each_member's_sign": {"agree": 3, "disagree": 0}, "on_each_pair's_order": {"agree": 3, "disagree": 0}, "mean_difference": 0.167, "mean_absolute_difference_as_percent_of_the_mean_size": 8.7, "mean_absolute_difference_in_changes_between_members_as_percent_of_their_mean_size": 87.7}}}]}